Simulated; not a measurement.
{"formula": "Y3Al5", "space_group": "Cmcm", "property": "Bader charges", "method": {"name": "r²SCAN, with Bader's analysis of the density", "program": "our DFT code", "known_error": "In our tests on over 100 crystals, our DFT code's and VASP's mean charges of an element differed by 0.01 e in the median, and by about 0.3 e at most, in perchlorates, where our DFT code's match a calculation with all the electrons."}, "notes": ["Sites are numbered by element in the order of the structure's list, and are given only where an element's atoms differ by 0.05 e or more.", "A Bader charge is not an oxidation state: in a salt it's usually smaller, and in an alloy it also counts how the atoms share the space.", "Our own script averages the atoms' charges, and gives any maximum of the density on a bond between two like atoms of a non-metal or metalloid to those atoms.", "Electrons between the atoms, as in an electride, count as an atom's unless the density has a maximum there."], "structure": {"cell": {"a": 9.456, "b": 7.611, "c": 9.818}, "sites": [["Y", "4c", 0, 0.1411, 0.25], ["Y", "8e", 0.2981, 0, 0], ["Al", "4c", 0, 0.533, 0.25], ["Al", "8f", 0, 0.1848, 0.5589], ["Al", "8g", 0.205, 0.7938, 0.25]], "relaxed_in": "r²SCAN", "starting_structure": "a guess, made by putting other elements into another crystal's structure, and relaxing or resizing it with learned potentials"}, "values": {"mean_charges_e": {"Y": 1.46, "Al": -0.88}, "charges_of_unlike_sites_e": {"Y1": 1.43, "Y2": 1.48, "Al1": -0.8, "Al2": -0.83, "Al3": -0.97}, "mean_basin_volumes_Å3": {"Y": 17.2, "Al": 25.0}}, "ground_state": {"method": "r²SCAN", "program": "our DFT code", "energy_above_hull_meV_per_atom": 56, "magnetic_order": "none"}, "run_times": {"this_property": ["Our DFT code, r²SCAN single point with Bader charges (16 atoms, 256 k-points): 12 s on 16 vCPUs (AMD EPYC)."]}}